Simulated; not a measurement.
{"formula": "Cs2PbAs2S6", "space_group": "P-3m1", "property": "plasma frequency and Fermi velocity", "method": {"name": "r²SCAN+rVV10", "program": "The DFT code and BoltzTraP2 26.3.1", "known_error": "In our tests on 28 metals, its plasma frequencies missed the measured ones by 13% in the median and were mostly too high, most of all in the magnets Fe and FeSn, at 1.7 and 2.6 times the measured."}, "notes": ["BoltzTraP2 interpolated the bands from 14774 irreducible k-points. The sums over the Fermi surface are at 300 K, without spin–orbit coupling. The plasma frequency is Drude's, unscreened. All electrons are taken to have one mean free path λ, which isn't calculated. Correlations that make electrons heavier are left out."], "caution": "Some of these results are doubtful; see the notes after them.", "values": {"plasma_frequency_eV": 0.41, "rms_fermi_velocity_1e5_m_per_s": 2.38, "resistivity_times_mean_free_path_1e-16_ohm_m2": 869, "lowest_plasma_frequency_eV": 0.19, "highest_plasma_frequency_eV": 0.48, "resistivity_times_mean_free_path_along_best_axis_1e-16_ohm_m2": 630, "resistivity_times_mean_free_path_along_worst_axis_1e-16_ohm_m2": null}, "structure": {"cell": {"a": 6.909, "c": 7.832}, "sites": [["Cs", "2d", "1/3", "2/3", 0.3827], ["Pb", "1a", 0, 0, 0], ["As", "2d", "1/3", "2/3", 0.9155], ["S", "6i", 0.1706, 0.8294, 0.7747]], "relaxed_in": "r²SCAN+rVV10", "starting_structure": "a guess, made by putting other elements into a structure that a learned potential had relaxed, and scaling its cell"}, "ground_state": {"method": "r²SCAN+rVV10", "program": "dft", "energy_above_hull_meV_per_atom": 68, "magnetic_order": "none"}, "notes_on_the_results": {"notes": ["The plasma frequency is 0.48 eV in the ab plane and 0.19 along c, with a root mean square of 0.41. On their own k-mesh, these sums have 0.033 states per eV and atom at the Fermi level.", "The resistivity times λ is 630 × 10⁻¹⁶ Ω m² in the ab plane and 3600 along c, with a harmonic mean of 869. A product of over 999 isn't given as a value, since it is only rough, and the k-mesh's noise can make it far too low.", "A plasma frequency under 0.2 eV may be mostly the k-mesh's noise.", "In this method it has few carriers, whose number rests on a slight overlap of the bands, so these figures are only rough.", "The remaining notes are on the crystal's structure and ground state.", "The crystal's relaxation began in space group P-3 with 11 atoms in the primitive cell, and ended within 0.03 Å of the higher symmetry of space group P-3m1.", "The ground state's bands, in r²SCAN+rVV10, touch or overlap only slightly, and that functional can close a real gap."]}, "run_times": {"this_property": ["r²SCAN+rVV10 single point with band energies, 24 runs (11 atoms, 144 k-points): from 12 s (bands at 154 k-points) to 82 s (bands at 1,655 k-points) on 16 vCPUs, summing to 16 min.", "BoltzTraP2, band interpolation and Boltzmann transport, 5 runs (11 atoms, 3 bands): from 2 s (52 irreducible k-points) to 64 s (2,818 irreducible k-points) on 4 vCPUs (AMD EPYC), summing to 80 s.", "BoltzTraP2, band interpolation and Boltzmann transport, 2 runs (11 atoms, 3 bands): 1.9 min (6,618 irreducible k-points) and 15 min (14,774 irreducible k-points) on 32 vCPUs.", "Together these used 13 vCPU-hours."]}}